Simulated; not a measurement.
{"property": "segregation of a dopant, solute or vacancy to a planar fault", "host": "AlN", "host_structure": "zinc-blende", "fault": "intrinsic stacking fault on (1 1 1)", "guest": "Bi on a site of N, neutral", "series": ["Guests on sites of N at the intrinsic stacking fault on (1 1 1) in zinc-blende AlN"], "definition": "A segregation energy is that of the cell with the guest at a site, less that with it at the reference, 12.9 Å from the fault's middle. A negative one means that the fault binds the guest. The record is for this charge alone, which needn't be the stable one.", "method": "r²SCAN in VASP 6.6.1, with plane waves and PAW, in a fixed periodic cell of 264 sites, in which the faults lie 28 Å apart and the guest 10.7 Å from its images. The learned potential PET-MAD, which knows no charge, relaxed 24 starts, with the guest or its neighbours pushed off each site. r²SCAN relaxed every atom, from each ideal site and from a form off it, shaken and without symmetry. It took the PAW files N, Al and Bi_d, and our own optimiser moved the atoms. Any Bader charges are critic2's, on VASP's grid, and any moments are within the PAW spheres. The plane waves had a cutoff of 500 eV, with Gaussian smearing of 0.01 eV, and energies are taken to zero width. The k-mesh was 2×2×1, shifted off Γ. Each final structure was run with and without spin, unless it had closed shells and a gap of over 0.4 eV, and the lower state kept. HSE06 and PBEsol repeated the main sites as single points on r²SCAN's structures, at 500 and 500 eV. The structures were scaled by 1.002 for PBEsol, which brings the pure host to that functional's own volume. HSE06 began from r²SCAN's spin, at the one k-point (¼, ¼, ¼) and with a coarser grid for the orbitals, and its energies add r²SCAN's change from those to its own mesh and grid. There is no spin–orbit coupling, and no vibration or temperature. Neighbours are listed out to 2.31 Å, or to 1.22 times the nearest one's distance if that is more. The clean fault's and the perfect crystal's values are from smaller cells, with their own meshes and cutoffs.", "known_errors": "No segregation energy has been checked against a measurement. Wider or longer cells moved ten guests' energies by 0.003 eV (3%) on average, and at most by 0.019. A search with about three times the starts, and harder shakes, changed one of 32 cases drawn at random by over 0.01 eV: an interstitial H, by 0.08. None of those guests had a lone pair. Any checks and tests that are quoted were made in another program, our DFT code, on like cells. On 33 cases in semiconductors, the two programs' segregation energies differed on average by 0.005 eV (2%) in r²SCAN and 0.004 (2%) in HSE06, and at most by 0.04 of 1.5 eV.", "segregation_energy_on_the_site_nearest_the_fault's_middle_eV": {"r2SCAN": 0.35, "HSE06": 0.359, "PBEsol": 0.322}, "agreement": "The methods agree on the sign. They span 0.037, or 11% of their mean size.", "lowest_site_near_the_fault": {"height_ang": 4.71, "segregation_energy_eV": {"r2SCAN": -0.169, "HSE06": -0.165, "PBEsol": -0.163}}, "sites": [{"height_ang": -0.31, "segregation_energy_eV": {"r2SCAN": 0.35, "HSE06": 0.359, "PBEsol": 0.322}, "r2SCAN": {"without_the_guest": {"stacking": "hexagonal", "neighbours_ang": "4 Al at 1.886"}, "neighbours_ang": "4 Al at 2.378", "move_off_the_site_ang": 0.04, "bader_charge_e": -2.1, "gap_on_a_mesh_that_misses_the_band_edges_eV": 2.39}}, {"height_ang": 2.19, "segregation_energy_eV": {"r2SCAN": 0.079, "HSE06": 0.081, "PBEsol": 0.06}, "r2SCAN": {"without_the_guest": {"stacking": "hexagonal", "neighbours_ang": "4 Al at 1.887"}, "neighbours_ang": "3 Al at 2.379, 1 Al at 2.414", "move_off_the_site_ang": 0.08, "bader_charge_e": -2.0, "gap_on_a_mesh_that_misses_the_band_edges_eV": 2.17}}, {"height_ang": -2.82, "segregation_energy_eV": {"r2SCAN": 0.117}, "r2SCAN": {"without_the_guest": {"stacking": "cubic", "neighbours_ang": "4 Al at 1.891"}, "neighbours_ang": "1 Al at 2.373, 3 Al at 2.379", "move_off_the_site_ang": 0.05, "bader_charge_e": -2.1, "gap_on_a_mesh_that_misses_the_band_edges_eV": 2.44}}, {"height_ang": 4.71, "segregation_energy_eV": {"r2SCAN": -0.169, "HSE06": -0.165, "PBEsol": -0.163}, "r2SCAN": {"without_the_guest": {"stacking": "cubic", "neighbours_ang": "3 Al at 1.890, 1 Al at 1.895"}, "neighbours_ang": "3 Al at 2.381, 1 Al at 2.414", "move_off_the_site_ang": 0.12, "bader_charge_e": -2.0, "gap_on_a_mesh_that_misses_the_band_edges_eV": 2.1}}, {"height_ang": 12.27, "segregation_energy_eV": {"r2SCAN": 0.011}, "r2SCAN": {"without_the_guest": {"stacking": "cubic", "neighbours_ang": "4 Al at 1.891"}, "neighbours_ang": "3 Al at 2.372, 1 Al at 2.382", "move_off_the_site_ang": 0.02, "bader_charge_e": -2.0, "gap_on_a_mesh_that_misses_the_band_edges_eV": 2.16}}, {"height_ang": -12.9, "role": "the reference", "stands_at_eV": 0.0, "r2SCAN": {"without_the_guest": {"stacking": "cubic", "neighbours_ang": "4 Al at 1.891"}, "neighbours_ang": "3 Al at 2.372, 1 Al at 2.382", "move_off_the_site_ang": 0.02, "bader_charge_e": -2.0, "gap_on_a_mesh_that_misses_the_band_edges_eV": 2.17}}], "change_in_the_fault's_energy_for_each_percent_of_those_sites_mJ_per_m2": {"about": "It's an estimate for dilute guests spread at random, with no segregation. One part sums the energies on the 4 atomic planes of N nearest the fault, and is uncertain by about 0.9, from the reference alone. The other is from the fault's own stress, as each per cent changes the lattice by +0.425%, taken as alike along all axes.", "r2SCAN": -1.1, "its_parts": {"from_the_sites": 7.3, "from_the_lattice": -8.5}}, "relaxation_volume_at_the_reference_from_the_cell's_pressure_r2SCAN_ang3": 26.5, "clean_fault_r2SCAN": {"energy_mJ_per_m2": -166, "expansion_along_the_normal_ang": -0.045, "volume_for_each_site_ang3": 10.4}, "perfect_crystal_r2SCAN": {"space_group": "F-43m (216)", "unstrained_cell_to_which_the_indices_refer": {"a_ang": 4.368, "b_ang": 4.368, "c_ang": 4.368, "alpha": 90.0, "beta": 90.0, "gamma": 90.0}, "bulk_modulus_at_fixed_shape_and_sites_GPa": 212, "unstrained_gap_on_its_own_denser_mesh_eV": 3.94}, "structures_r2SCAN": {"about": "The atoms are those nearest the guest, in Å from it, with z along the fault's normal.", "cell_ang": [[9.265, -5.349, 0.0], [0.0, 10.698, 0.0], [0.0, 0.0, 27.693]], "at_a_height_of_-0.31_ang": ["Bi 0.000 0.000 0.000", "Al 0.000 -0.001 -2.375", "Al 1.926 1.111 0.844", "Al 0.000 -2.224 0.845", "Al -1.926 1.112 0.845", "Al 0.000 -0.001 3.123", "N 1.639 2.774 0.047", "N 3.223 0.031 0.047", "N -1.583 -2.807 0.047", "N 1.584 -2.807 0.047", "N -3.222 0.031 0.047", "N -1.639 2.775 0.047", "N 1.614 0.931 -2.645", "N 0.000 -1.864 -2.645", "N -1.613 0.931 -2.645", "N 1.627 0.938 2.676", "N 0.000 -1.879 2.677", "N -1.627 0.939 2.677"], "at_the_reference": ["Bi 0.000 0.000 0.000", "Al -1.928 -1.113 0.819", "Al 1.928 -1.113 0.819", "Al 0.000 2.226 0.819", "Al 0.000 0.000 -2.382", "N -1.626 -2.786 0.023", "N -3.226 -0.016 0.023", "N -1.599 2.802 0.023", "N 1.600 2.802 0.023", "N 3.227 -0.016 0.023", "N 1.627 -2.786 0.023", "N 1.613 0.931 -2.651", "N 0.000 -1.863 -2.651", "N -1.613 0.931 -2.651", "N -1.627 -0.940 2.676", "N 1.628 -0.939 2.676", "N 0.000 1.880 2.676"]}, "run_times": ["r²SCAN relaxation of the perfect crystal, in VASP (2 atoms): 113 s on 16 vCPUs (Intel Xeon).", "r²SCAN relaxation of a fault, with single points of it and of the perfect crystal, in VASP (22 atoms): 637 s on 32 vCPUs (AMD EPYC).", "a search of a guest's sites and forms on the learned potential PET-MAD (264 atoms): 376 s on 16 vCPUs (AMD EPYC).", "r²SCAN runs of the wide cell without a guest, in VASP, 2 runs (264 atoms): 1,232 to 8,122 s each on 32 vCPUs (AMD EPYC).", "r²SCAN relaxation and single point of a guest at one site, in VASP, 12 runs (264 atoms): 3,892 to 20,223 s each on 32 vCPUs (AMD EPYC, Intel Xeon).", "HSE06 single points on r²SCAN's structures, in VASP, 4 runs (264 atoms): 3,191 to 4,998 s each on 32 vCPUs (AMD EPYC).", "PBEsol search for the perfect crystal's volume, in VASP (2 atoms): 26 s on 16 vCPUs (AMD EPYC).", "PBEsol single points on r²SCAN's structures, in VASP, 4 runs (264 atoms): 348 to 894 s each on 32 vCPUs (AMD EPYC, Intel Xeon)."]}